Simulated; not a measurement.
{"property": "nucleation of a metal on a surface: a small cluster, flat against heaped", "metal": "Fe", "atoms": 5, "substrate": "α-cristobalite SiO₂(101) with 2.4 OSiMe₃ and 2.4 OH per nm²", "series": ["Fe clusters on α-cristobalite SiO₂(101) with 2.4 OSiMe₃ and 2.4 OH per nm², by the number of atoms", "Clusters of 5 atoms on α-cristobalite SiO₂(101) with 2.4 OSiMe₃ and 2.4 OH per nm², by the metal", "Clusters of 5 Fe atoms, by the substrate"], "slab": "The slab was cut from the bulk crystal, with two sheets of tetrahedra. Its lowest layers are held at the bulk's places, and their cut bonds are capped with H. Its top was annealed with the learned potential PET-MAD-S 1.6, and r²SCAN+rVV10 then chose among several forms. SiMe₃ took the place of H in half of the silanols. Its cell has 160 atoms. The groups are crowded, and this is one of several ways to place them.", "method": "Plane-wave PAW DFT, with a dipole correction, a 2×2 k-mesh and 0.03 eV of Gaussian smearing, from which the energies are extrapolated to none. r²SCAN+rVV10 (cutoff 570 eV) chose the structures. PBEsol (510 eV) and rev-vdW-DF2 (510 eV) relaxed those again wherever they give a value, with no wider search. All are on r²SCAN+rVV10's lattice. In the DFT code each final energy had a search for lower electronic states with collinear spins, which doesn't try every magnetic order. There is no spin–orbit, zero-point or thermal term, and no vibrations were calculated. The free atom is in each method's lowest state, which needn't be the real atom's.", "search": "The learned potentials PET-MAD-S v1.6.0 and PET-OMat-S v1.0.0 (with D3) and a third one relaxed 586 random, grown and altered starts, some of them as deep as the lone adatom, and any that split or came within 4.3 Å of its periodic image was dropped. r²SCAN+rVV10 at 450 eV on a 1×1 k-mesh shifted off Γ began to relax 38 of their low structures, and went on with 12, of which 3 had the full settings. A potential also chose some of the relaxations' steps, but every structure here ends on DFT's own forces (at most 0.06 eV/Å, or 0.08 in the other relaxed methods).", "definitions": "A cluster is heaped if an atom sits on top of others, or stands over 1.2 Å above one and clearly further from the slab, so an upright one counts. Any other is called flat, and can be tilted, puckered or even three-dimensional. Either may be a saddle. One under which a bond of the slab has parted counts apart, as reacted. Reactions, alloying and defects weren't searched for. But for their difference, the energies are of the lower of flat and heaped, and a positive binding is a gain.", "known_errors": "This method missed our own marks against measurements. In r²SCAN+rVV10, dimers' binding on metals had a median error of 47% (0.09 eV; always guessing the measured median gives 34%), too strong in 6 of 14, with the right sign in 10 of 11 changes over 0.1 eV. Lone atoms' binding, nearly all on metals, had a median error of 26% (0.53 eV; always guessing the measured median gives 15%), too strong in 21 of 26, with the right sign in 48 of 62 changes over 0.1 eV. Whether the flat cluster of six is the lower gave the observed wetting in 50 of 59 pairs, and wrongly said 'wets' in 9 and 'does not wet' in 0, while guessing that metals alone are wetted gets 50. No nitride, silica or passivated face was among these. A search of twice the effort from another seed, on 25 random pairs of this sort, ended over 0.1 eV lower for 8 of 129 structures and as much higher for 1 (by at most 1.2 eV, or 11% of that one's binding against free atoms). It found 6 forms that the first hadn't, and missed 3. With a denser mesh (and a metal one layer thicker) or a wider sheet, the binding per atom of 12 clusters of four against free atoms moved by at most 0.09 eV (2%). Heaped less flat moved by at most 0.11 eV (10% of its mean size), but for one case whose new search missed the lowest heap, by 2.0 eV.", "doubts": ["Some of these results are doubtful; see the notes after them."], "energies_eV": {"binding per atom, against lone adatoms": {"r²SCAN+rVV10": 1.76, "PBEsol": 2.45, "rev-vdW-DF2": 2.09}, "binding of the last atom, against a lone adatom": {"r²SCAN+rVV10": 2.54, "PBEsol": 2.78, "rev-vdW-DF2": 2.79}, "energy per atom over the bulk metal": {"r²SCAN+rVV10": 2.39, "PBEsol": 2.55, "rev-vdW-DF2": 2.37}, "binding per atom, against free atoms": {"r²SCAN+rVV10": 2.5, "PBEsol": 3.1, "rev-vdW-DF2": 2.66}, "binding against two clusters, of 3 and 2 atoms": {"r²SCAN+rVV10": 3.98, "PBEsol": 3.95, "rev-vdW-DF2": 3.62}}, "agreement_on_the_sign": {"binding per atom, against lone adatoms": "all 3 methods agree"}, "forms_not_found": {"flat": "Of the flat structures that r²SCAN+rVV10 followed, 13 became heaped and 1 reacted with the surface."}, "reacted_over_the_lowest_intact_in_r²SCAN+rVV10_eV": -0.94, "structures_in_r²SCAN+rVV10": {"surface_cell_ang": [[12.86, 0.0], [-2.05, 12.69]], "heaped": {"shape": "three-dimensional", "raised_atoms": 2, "distances_between_neighbours_ang": [2.31, 2.32, 2.33, 2.33, 2.35, 2.35, 2.36, 2.39, 2.39], "each_atom's_nearest_in_the_slab_ang": ["H 3.16, H 3.26, H 3.53", "H 2.07, H 2.21, H 2.22, C 2.52, C 2.79", "H 2.95, H 3.03, H 3.26", "O 2.11", "H 2.01, H 2.04, C 2.40"], "heights_over_the_clean_slab's_highest_atom_but_H_ang": [1.58, -0.31, 0.56, -1.79, -0.51], "largest_move_of_a_slab_atom_but_H_ang": 0.74, "bader_charge_e": 0.25, "atoms'_Hirshfeld_moments_muB": [3.5, 2.8, 3.5, 3.1, 2.8], "moment_of_the_cell_muB": 16.0, "highest_filled_and_lowest_empty_level_on_the_mesh_from_the_vacuum_eV": [-3.38, -2.45], "binding_within_the_cluster_lifted_off_and_frozen_eV": 10.85, "binding_of_that_frozen_cluster_to_the_slab_eV": 1.64, "distance_to_its_periodic_image_ang": 10.7, "atoms_from_its_middle_ang": ["Fe 0.66 -0.62 1.68", "Fe 1.17 0.63 -0.22", "Fe -1.06 0.62 0.65", "Fe -0.64 0.63 -1.70", "Fe -0.13 -1.27 -0.42"], "nearest_slab_atoms_ang": ["H -1.74 -2.29 0.23", "H -1.04 -2.81 -1.40", "H 0.99 2.67 0.07", "O -1.52 1.78 -3.23", "H 3.25 -0.07 -0.03", "H 2.64 2.09 0.57", "C -1.70 -3.09 -0.55", "C 2.06 2.95 0.20", "H 3.17 0.42 -1.77", "H -1.85 2.67 -3.02", "H 1.44 -0.97 -2.63", "C 3.84 0.25 -0.92", "H -1.32 -4.00 -0.10", "H -3.12 -1.04 -2.43", "O -0.79 -0.17 -4.71", "H -1.32 3.76 -0.21", "H 4.35 1.18 -0.67", "Si -1.60 1.21 -4.78", "O 2.24 2.63 -2.60", "H 2.07 3.67 1.02"]}, "reacted": {"shape": "three-dimensional", "distances_between_neighbours_ang": [2.21, 2.26, 2.29, 2.29, 2.3, 2.31, 2.36, 2.5, 2.81], "each_atom's_nearest_in_the_slab_ang": ["H 1.73, O 2.07", "H 1.90, H 2.04, C 2.34", "O 1.89", "H 1.73, C 2.74", "O 2.07"], "heights_over_the_clean_slab's_highest_atom_but_H_ang": [-1.68, -0.38, -1.92, -0.3, -2.53], "slab_bonds_parted": {"H–O": 1}, "largest_move_of_a_slab_atom_but_H_ang": 2.29, "bader_charge_e": 1.38, "atoms'_Hirshfeld_moments_muB": [2.8, 2.6, 3.1, 2.6, 2.7], "moment_of_the_cell_muB": 14.0, "highest_filled_and_lowest_empty_level_on_the_mesh_from_the_vacuum_eV": [-2.76, -2.2], "distance_to_its_periodic_image_ang": 10.7, "atoms_from_its_middle_ang": ["Fe -0.88 1.14 -0.31", "Fe 1.00 1.09 0.98", "Fe 1.31 -0.60 -0.56", "Fe -0.60 -0.57 1.06", "Fe -0.82 -1.06 -1.17"], "nearest_slab_atoms_ang": ["H -1.85 0.63 1.03", "O 2.61 -0.88 -1.90", "H 0.93 2.99 1.05", "H 2.53 2.26 1.65", "O -1.04 2.34 -1.99", "O -1.35 -1.97 -2.95", "H -0.87 -2.74 0.78", "C 1.99 3.18 1.38", "H -2.10 -2.20 1.98", "H -3.26 -0.87 -0.68", "H 3.56 -0.07 0.43", "H -1.16 3.29 -1.87", "C -1.82 -3.01 1.29", "O -0.27 0.36 -3.60", "Si -0.33 -1.21 -4.01", "H 1.90 3.77 2.29", "Si -2.63 -3.02 -2.94", "Si 2.61 -1.48 -3.35", "O -2.69 -3.65 -1.46", "Si -1.13 1.71 -3.53", "H 0.87 -3.85 -0.46", "H 3.99 1.44 -0.35", "H 4.30 1.20 1.39", "C -3.98 -1.54 -0.20", "C 4.31 0.73 0.41", "H -1.00 4.22 1.12"]}}, "lone_adatom": {"binding_against_the_free_atom_eV": {"r²SCAN+rVV10": 0.74, "PBEsol": 0.65, "rev-vdW-DF2": 0.57}, "in_r²SCAN+rVV10": {"each_atom's_nearest_in_the_slab_ang": ["O 2.13"], "heights_over_the_clean_slab's_highest_atom_but_H_ang": [-1.87], "largest_move_of_a_slab_atom_but_H_ang": 0.64, "bader_charge_e": 0.17, "atoms'_Hirshfeld_moments_muB": [3.8], "moment_of_the_cell_muB": 4.0, "highest_filled_and_lowest_empty_level_on_the_mesh_from_the_vacuum_eV": [-3.44, -1.77]}}, "free_atom's_unpaired_electrons": {"r²SCAN+rVV10": 4.0, "PBEsol": 4.0, "rev-vdW-DF2": 4.0, "HSE06+D3(BJ)": 4.0}, "bulk_metal_cohesive_energy_eV": {"r²SCAN+rVV10": 4.88, "PBEsol": 5.66, "rev-vdW-DF2": 5.03}, "clean_slab_in_r²SCAN+rVV10": {"band_edges_from_the_vacuum_on_a_2x2_mesh_through_Gamma_eV": [-6.86, -0.93]}, "other_runs": "Those of the lone adatom, the clean slab and the other references are in this pair's record of two atoms, and each smaller cluster's in its own.", "notes_on_the_results": {"doubts": ["Under the lone adatom, a slab atom over 4.5 Å away moved by 0.6 Å, so its energy may include a change of the surface itself.", "The lone adatom lies 1.9 Å below the slab's highest atom but H, and so in the surface or a hollow of it.", "Under the heaped cluster of 4, a slab atom over 4.5 Å away moved by 2.8 Å, so its energy may include a change of the surface itself.", "An atom of the heaped cluster of 4 lies 3.0 Å below the slab's highest atom but H, and so in the surface or a hollow of it.", "Under the heaped cluster, a slab atom over 4.5 Å away moved by 0.7 Å, so its energy may include a change of the surface itself.", "An atom of the heaped cluster lies 1.8 Å below the slab's highest atom but H, and so in the surface or a hollow of it.", "In r²SCAN+rVV10 the lone adatom has sunk into the surface, while 3 of the 5 atoms of the cluster that the energies use lie over 1.5 Å higher. So its bindings against lone adatoms include the cost of bringing those up, and don't say how atoms bind when they meet on top of the surface.", "With 2, 3, 4 and 5 Fe a reacted structure lies lower in r²SCAN+rVV10, so the intact ones that the energies use are only metastable.", "The program questioned the state or energy of the lone adatom in HSE06+D3(BJ) (dispersion_reference_change) and the heaped cluster of 4 in HSE06+D3(BJ) (dispersion_reference_change)."]}, "run_times": ["relaxations with a learned potential, and not DFT, 4 runs (165 atoms): 1 to 39 s each on one shared H100.", "search for a cluster's structures on the learned potential PET-MAD-S v1.6.0 (165 atoms): 3,335 s on 8 vCPUs (AMD EPYC).", "search for a cluster's structures on the learned potential PET-OMat-S v1.0.0 (165 atoms): 1,470 s on 8 vCPUs (Intel Xeon).", "r²SCAN+rVV10 points of a first look at a cluster (first steps chosen on PET-MAD-S v1.6.0, corrected to them), in the DFT code, 15 runs (165 atoms): 22 to 55 s each on one H100.", "r²SCAN+rVV10 points of a first look at a cluster (first steps chosen on PET-OMat-S v1.0.0, corrected to them), in the DFT code, 18 runs (165 atoms): 23 to 40 s each on one H100.", "r²SCAN+rVV10 points of a first look at a cluster, in the DFT code, 5 runs (165 atoms): 13 to 20 s each on one H100.", "r²SCAN+rVV10 points that relax a cluster (first steps chosen on PET-OMat-S v1.0.0, corrected to them), in the DFT code, 6 runs (165 atoms): 63 to 126 s each on one H100.", "r²SCAN+rVV10 points that relax a cluster, in the DFT code, 3 runs (165 atoms): 16 to 21 s each on one H100.", "r²SCAN+rVV10 points that relax a cluster, with the search for lower states, in the DFT code, 3 runs (165 atoms): 67 to 210 s each on one H100.", "search for a cluster's structures at the lone adatom's depth, on the learned potential PET-MAD-S v1.6.0, 3 runs (165 atoms): 612 to 774 s each on 16 vCPUs (AMD EPYC, Intel Xeon).", "search for a cluster's structures at the lone adatom's depth, on the learned potential PET-OMat-S v1.0.0, 3 runs (165 atoms): 398 to 555 s each on 16 vCPUs (AMD EPYC, Intel Xeon).", "r²SCAN+rVV10 points that relax a cluster (first steps chosen on PET-MAD-S v1.6.0, corrected to them), in the DFT code, 3 runs (165 atoms): 56 to 193 s each on one H100.", "r²SCAN+rVV10 points that relax a cluster, with the search for lower states (first steps chosen on PET-MAD-S v1.6.0, corrected to them), in the DFT code, 2 runs (165 atoms): 99 to 235 s each on one H100.", "PBEsol points that relax a cluster, with the search for lower states, in the DFT code (165 atoms): 55 s on one H100.", "rev-vdW-DF2 points that relax a cluster, with the search for lower states, in the DFT code (165 atoms): 62 s on one H100.", "r²SCAN+rVV10 single points of a cluster lifted off its slab, with the search for lower states, in the DFT code (5 atoms): 20 s on one H100."]}